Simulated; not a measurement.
{"material": "amorphous Ta₄₅Si₃₇Mg₁₈ oxynitride with 26% N", "family": "silicate, aluminate and oxynitride glasses", "design": {"Al": 0, "Mg": 18, "Sr": 0, "La": 0, "Y": 0, "Sc": 0, "Ta": 45, "Ti": 0, "nitrogen": 26}, "nominal_atomic_percent": {"Ta": 16.02, "Si": 13.17, "Mg": 6.41, "O": 47.66, "N": 16.75}, "method": "One small cell of this glass, which a learned potential quenched from the melt. r²SCAN in the DFT code relaxed the atoms without spin, in a cell whose volume the potential had set, and HSE06 was run on the result. A gap lies between a cell's highest filled and lowest empty levels at Γ, so tail and defect states count. The formation energy is from the elements' crystals and O₂ and N₂ molecules, with no correction. The quench is many orders of magnitude faster than any real melt's, and the glass has no hydrogen or pores, so a deposited film may be denser or lighter. This composition may crystallise, unmix or lose nitrogen when it is really melted.", "check_against_measurements": "None of these values has been checked against measurements.", "atoms_in_the_cell": {"Mg": 5, "N": 13, "O": 38, "Si": 10, "Ta": 13}, "shows_crystalline_order": false, "formation_energy_ev_per_atom": -2.376, "r2scan_gap_ev": 3.18, "hse06_gap_ev": 4.117, "relaxation": {"converged": true, "steps": 8, "energy_change_ev": -0.37, "largest_force_left_ev_per_angstrom": 0.051}, "structure_from_the_learned_potential": {"cubic_cell_side_angstrom": 10.303, "positions_angstrom": {"Mg": [[10.089, 2.532, 2.893], [5.583, 6.412, 1.331], [1.072, 1.488, 6.045], [7.185, 8.932, 0.703], [9.761, 4.503, 5.318]], "N": [[3.033, 0.601, 5.986], [9.135, 9.736, 10.103], [2.427, 9.633, 3.416], [6.783, 7.382, 5.211], [8.628, 5.982, 7.98], [8.519, 0.447, 6.542], [6.361, 2.177, 3.337], [4.901, 9.935, 3.219], [4.465, 1.608, 8.383], [2.854, 3.489, 9.811], [0.753, 5.457, 0.992], [6.358, 9.977, 9.143], [1.816, 9.159, 0.303]], "O": [[0.384, 5.964, 6.213], [4.73, 4.95, 0.357], [0.426, 1.15, 4.27], [3.959, 7.535, 1.511], [7.63, 9.994, 3.957], [6.788, 7.67, 2.297], [6.541, 7.242, 10.052], [8.062, 5.074, 0.017], [1.097, 8.651, 7.435], [9.865, 2.802, 6.336], [0.781, 1.021, 1.871], [6.979, 0.466, 1.653], [6.082, 2.593, 0.564], [5.717, 9.885, 5.842], [9.539, 8.167, 5.245], [2.319, 2.769, 7.227], [8.618, 2.628, 1.707], [0.428, 4.231, 3.57], [4.06, 7.733, 5.547], [5.625, 6.716, 7.519], [7.21, 2.824, 6.171], [4.65, 2.766, 5.774], [5.999, 4.225, 8.455], [10.173, 9.107, 2.926], [0.33, 7.021, 9.059], [1.164, 6.821, 3.516], [5.218, 5.263, 5.34], [2.748, 5.009, 2.404], [3.728, 9.196, 8.533], [6.071, 5.072, 2.844], [2.875, 6.494, 9.374], [8.244, 8.518, 7.488], [8.298, 1.948, 8.488], [0.425, 3.971, 8.83], [4.252, 0.145, 0.441], [1.067, 1.435, 9.074], [7.87, 4.709, 4.655], [9.056, 6.676, 3.126]], "Si": [[10.119, 7.71, 3.761], [0.909, 0.026, 3.244], [3.756, 1.897, 6.813], [6.379, 0.431, 3.212], [8.493, 2.118, 6.851], [1.161, 5.383, 2.694], [5.353, 6.772, 5.931], [7.12, 2.165, 1.739], [1.667, 2.93, 8.737], [4.729, 0.059, 9.148]], "Ta": [[3.566, 9.279, 1.815], [6.892, 5.934, 8.777], [9.906, 7.3, 7.146], [3.917, 9.57, 4.949], [2.789, 5.185, 0.479], [7.235, 6.353, 3.601], [6.156, 3.597, 4.795], [7.498, 9.259, 5.689], [8.065, 10.29, 8.553], [9.8, 5.362, 9.72], [0.507, 0.233, 0.143], [4.918, 3.225, 9.576], [2.165, 8.191, 8.955]]}}, "structure_relaxed_by_dft": {"cubic_cell_side_angstrom": 10.303, "positions_angstrom": {"Mg": [[10.106, 2.478, 2.922], [5.573, 6.427, 1.355], [1.029, 1.491, 6.062], [7.243, 8.907, 0.708], [9.735, 4.518, 5.295]], "N": [[3.013, 0.555, 6.029], [9.158, 9.763, 10.069], [2.443, 9.57, 3.441], [6.714, 7.418, 5.18], [8.622, 5.972, 7.984], [8.426, 0.485, 6.527], [6.452, 2.201, 3.326], [4.937, 9.959, 3.237], [4.51, 1.645, 8.342], [2.855, 3.432, 9.817], [0.746, 5.406, 0.985], [6.364, 9.996, 9.202], [1.789, 9.149, 0.251]], "O": [[0.312, 5.988, 6.201], [4.703, 4.933, 0.404], [0.42, 1.08, 4.291], [4.051, 7.701, 1.476], [7.655, 10.015, 3.957], [6.846, 7.662, 2.274], [6.582, 7.221, 10.065], [8.092, 5.039, 10.297], [1.111, 8.631, 7.45], [9.808, 2.814, 6.301], [0.796, 0.95, 1.89], [7.004, 0.462, 1.644], [6.164, 2.617, 0.548], [5.698, 9.888, 5.823], [9.553, 8.176, 5.251], [2.316, 2.759, 7.198], [8.706, 2.579, 1.644], [0.439, 4.191, 3.567], [4.016, 7.743, 5.621], [5.655, 6.753, 7.538], [7.129, 2.873, 6.186], [4.619, 2.711, 5.672], [5.936, 4.232, 8.463], [10.195, 9.043, 2.923], [0.306, 7.036, 9.069], [1.184, 6.786, 3.53], [5.181, 5.248, 5.429], [2.759, 4.987, 2.394], [3.751, 9.207, 8.558], [6.032, 5.116, 2.934], [2.837, 6.465, 9.388], [8.228, 8.543, 7.472], [8.245, 1.98, 8.467], [0.426, 3.944, 8.792], [4.195, 0.289, 0.414], [1.055, 1.422, 9.042], [7.843, 4.694, 4.652], [9.084, 6.59, 3.183]], "Si": [[10.127, 7.657, 3.783], [0.917, 10.262, 3.263], [3.763, 1.888, 6.774], [6.421, 0.459, 3.205], [8.427, 2.151, 6.83], [1.171, 5.353, 2.7], [5.322, 6.774, 5.958], [7.196, 2.154, 1.729], [1.674, 2.913, 8.713], [4.732, 0.098, 9.141]], "Ta": [[3.636, 9.411, 1.841], [6.9, 5.952, 8.776], [9.877, 7.325, 7.159], [3.888, 9.559, 4.968], [2.769, 5.13, 0.462], [7.233, 6.396, 3.623], [6.14, 3.658, 4.777], [7.479, 9.288, 5.681], [8.062, 0.013, 8.537], [9.806, 5.342, 9.7], [0.509, 0.239, 0.134], [4.949, 3.213, 9.603], [2.187, 8.182, 8.94]]}}, "run_times": ["a learned potential's quench at 7 K/ps in LAMMPS, 4 melts to a run, 4 runs (397 to 400 atoms): 2,689 to 3,466 s each on 4 vCPUs (AMD EPYC).", "a learned potential's quench of 6 small cells in LAMMPS (79 atoms): 163 s on 4 vCPUs (AMD EPYC).", "r²SCAN relaxation, 6 runs (79 to 81 atoms): 41 to 218 s each on 16 vCPUs (Intel Xeon).", "r²SCAN single point, 6 runs (79 to 81 atoms): 8 to 19 s each on 16 vCPUs (Intel Xeon).", "HSE06 single point, 6 runs (79 to 81 atoms): 18 to 44 s each on 16 vCPUs (Intel Xeon)."]}